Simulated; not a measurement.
{"formula": "Lu3BiO3", "space_group": "C2/m", "property": "band gap", "method": {"name": "HSE06, without phonons or spin–orbit coupling, but for the values that name the coupling", "program": "dft"}, "notes": ["The change that spin–orbit coupling makes to the gap is from HSE06 made self-consistent with it.", "Coordinates of k are in the reciprocal axes of the conventional cell."], "values": {"band_gap_eV": 0.49, "gap_type": "indirect", "valence_top_at": "zone-boundary point k = (0, 0, 0.5)", "conduction_bottom_at": "zone-boundary point k = (0.5, 0.5, −0.5)", "least_direct_gap_eV": 0.89, "least_direct_gap_at": "Γ", "band_gap_with_spin_orbit_eV": 0.47, "least_direct_gap_with_spin_orbit_eV": 0.79}, "structure": {"cell": {"a": 12.823, "b": 3.799, "c": 11.508, "beta": 118.26}, "sites": [["Lu", "4i", 0.1221, 0, 0.4412], ["Lu", "4i", 0.129, 0, 0.9038], ["Lu", "4i", 0.3454, 0, 0.7956], ["Bi", "4i", 0.3824, 0, 0.3198], ["O", "4i", 0.0618, 0, 0.1873], ["O", "4i", 0.3109, 0, 0.5927], ["O", "4i", 0.3372, 0, 0.9855]], "relaxed_in": "r²SCAN", "starting_structure": "a guess, made by putting other elements into another crystal's structure, and relaxing or resizing it with learned potentials"}, "ground_state": {"method": "r²SCAN", "program": "dft", "energy_above_hull_meV_per_atom": 45, "band_gap_eV": 0.28, "band_gap_with_spin_orbit_eV": 0.27, "magnetic_order": "none"}, "notes_on_the_results": {"notes": ["The coupling changes the ground state's gap, and its direct gaps on average, by so little that the bands are taken not to be inverted by it."], "on_the_method": {"known_error": "In our tests on 27 semiconductors to which it gave under 1 eV, HSE06 missed the measured gap by 0.2 eV on average."}}, "run_times": {"this_property": ["HSE06 single point with band energies, 6 runs (14 atoms): from 35 s (30 k-points, bands at 5 k-points) to 84 s (100 k-points, bands at 6 k-points) on 16 vCPUs, summing to 5.3 min.", "HSE06+SOC single point with band energies, 2 runs (14 atoms, 54 k-points): 4.1 min (bands at 1 k-point) and 4.5 min (bands at 5 k-points) on 32 vCPUs (AMD EPYC).", "Together these used 6.0 vCPU-hours."]}}